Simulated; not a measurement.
{"series": "Light impurities in ordered TiAlN₂, at N vacancies", "what_changes": "the guest", "about": "These values are gathered from the members' own records, and the series may have further members that aren't given here. A pair of members is compared in the methods that have both. The methods disagree on it if two put it in opposite orders, each by more than any stated margin, and it's otherwise too close to tell if one is within that margin. Signs are counted likewise. A percentage is null where the mean size is within the margin. Agreement between methods doesn't show that they're right.", "quantities": [{"quantity": "the static solution energy from the guest's element, with the removed atom going to its own pure element, in eV", "methods_and_checks": ["Calculated in VASP, in an ideal crystal, at r²SCAN's structures, which began from learned potentials' searches. The other methods are single points. We found no sound measurement for this sort of guest and host, so these values are unchecked."], "members": [{"member": "H", "note": "The guest's element is taken as H₂ gas.", "r²SCAN": 4.18, "r²SCAN+rVV10": 4.32, "PBEsol": 3.67, "RPBE": 3.27}, {"member": "He", "note": "The guest's element is taken as He gas.", "r²SCAN": 7.92, "r²SCAN+rVV10": 8.07, "PBEsol": 7.33, "RPBE": 6.9}, {"member": "B", "note": "The guest's element is taken as α-rhombohedral B.", "r²SCAN": 3.79, "r²SCAN+rVV10": 3.94, "PBEsol": 3.91, "RPBE": 3.02}, {"member": "C", "note": "The guest's element is taken as diamond, which is not its standard state.", "r²SCAN": 2.1, "r²SCAN+rVV10": 2.24, "PBEsol": 2.35, "RPBE": 1.55}, {"member": "O", "note": "The guest's element is taken as O₂ gas.", "r²SCAN": -1.72, "r²SCAN+rVV10": -1.7, "PBEsol": -1.69, "RPBE": -1.76}, {"member": "F", "note": "The guest's element is taken as F₂ gas.", "r²SCAN": 0.18, "r²SCAN+rVV10": 0.27, "PBEsol": 0.19, "RPBE": -0.14}, {"member": "P", "note": "The guest's element is taken as P₂ gas, which is not its standard state. Its own record lists a doubt.", "r²SCAN": 4.49, "r²SCAN+rVV10": 4.47, "PBEsol": 4.12, "RPBE": 3.77}, {"member": "S", "note": "The guest's element is taken as S₂ gas, which is not its standard state. Its own record lists a doubt.", "r²SCAN": 3.35, "r²SCAN+rVV10": 3.32, "PBEsol": 2.94, "RPBE": 2.77}, {"member": "Cl", "note": "The guest's element is taken as Cl₂ gas. Its own record lists a doubt.", "r²SCAN": 5.26, "r²SCAN+rVV10": 5.23, "PBEsol": 4.81, "RPBE": 4.69}, {"member": "Ar", "note": "The guest's element is taken as Ar gas. Its own record lists a doubt.", "r²SCAN": 12.39, "r²SCAN+rVV10": 12.39, "PBEsol": 11.46, "RPBE": 11.45}, {"member": "Br", "note": "The guest's element is taken as Br₂ gas, which is not its standard state. Its own record lists a doubt.", "r²SCAN": 7.95, "r²SCAN+rVV10": 7.91, "PBEsol": 7.27, "RPBE": 7.14}, {"member": "I", "note": "The guest's element is taken as I₂ gas, which is not its standard state. Its own record lists a doubt.", "r²SCAN": 12.85, "r²SCAN+rVV10": 12.8, "PBEsol": 11.72, "RPBE": 11.44}], "agreement": {"margin": 0.03, "all methods": {"on_each_member's_sign": {"agree": 11, "disagree": 1}, "on_each_pair's_order": {"agree": 63, "disagree": 2, "too_close_to_tell": 1}}, "r²SCAN+rVV10 against r²SCAN": {"on_each_member's_sign": {"agree": 12, "disagree": 0}, "on_each_pair's_order": {"agree": 65, "disagree": 0, "too_close_to_tell": 1}, "mean_difference": 0.0433, "mean_absolute_difference_as_percent_of_the_mean_size": 1.3, "mean_absolute_difference_in_changes_between_members_as_percent_of_their_mean_size": 1.9}, "PBEsol against r²SCAN": {"on_each_member's_sign": {"agree": 12, "disagree": 0}, "on_each_pair's_order": {"agree": 64, "disagree": 1, "too_close_to_tell": 1}, "mean_difference": -0.388, "mean_absolute_difference_as_percent_of_the_mean_size": 8.3, "mean_absolute_difference_in_changes_between_members_as_percent_of_their_mean_size": 9.8}, "RPBE against r²SCAN": {"on_each_member's_sign": {"agree": 11, "disagree": 1}, "on_each_pair's_order": {"agree": 64, "disagree": 0, "too_close_to_tell": 2}, "mean_difference": -0.72, "mean_absolute_difference_as_percent_of_the_mean_size": 13.1, "mean_absolute_difference_in_changes_between_members_as_percent_of_their_mean_size": 7.8}}}, {"quantity": "the static binding energy of an interstitial guest to the vacancy, positive where they attract, in eV", "methods_and_checks": ["Calculated in VASP, in an ideal crystal, at r²SCAN's structures, which began from learned potentials' searches. The other methods are single points. We found no sound measurement for this sort of guest and host, so these values are unchecked."], "members": [{"member": "H", "r²SCAN": 2.53, "r²SCAN+rVV10": 2.54, "PBEsol": 2.45, "RPBE": 2.35}, {"member": "He", "r²SCAN": 1.43, "r²SCAN+rVV10": 1.44, "PBEsol": 1.51, "RPBE": 1.39}, {"member": "B", "r²SCAN": 6.2, "r²SCAN+rVV10": 6.26, "PBEsol": 5.07, "RPBE": 5.18}, {"member": "C", "r²SCAN": 6.76, "r²SCAN+rVV10": 6.85, "PBEsol": 6.34, "RPBE": 5.93}, {"member": "O", "r²SCAN": 6.41, "r²SCAN+rVV10": 6.49, "PBEsol": 6.04, "RPBE": 5.67}, {"member": "F", "r²SCAN": 5.84, "r²SCAN+rVV10": 5.91, "PBEsol": 5.52, "RPBE": 5.2}, {"member": "P", "note": "Its own record lists a doubt.", "r²SCAN": 6.36, "r²SCAN+rVV10": 6.44, "PBEsol": 5.98, "RPBE": 5.62}, {"member": "S", "note": "Its own record lists a doubt.", "r²SCAN": 6.42, "r²SCAN+rVV10": 6.5, "PBEsol": 6.03, "RPBE": 5.67}, {"member": "Cl", "note": "Its own record lists a doubt.", "r²SCAN": 6.42, "r²SCAN+rVV10": 6.5, "PBEsol": 6.05, "RPBE": 5.67}, {"member": "Ar", "note": "Its own record lists a doubt.", "r²SCAN": 6.02, "r²SCAN+rVV10": 6.09, "PBEsol": 5.61, "RPBE": 5.31}, {"member": "Br", "note": "Its own record lists a doubt.", "r²SCAN": 6.22, "r²SCAN+rVV10": 6.3, "PBEsol": 5.87, "RPBE": 5.5}, {"member": "I", "note": "Its own record lists a doubt.", "r²SCAN": 5.89, "r²SCAN+rVV10": 5.97, "PBEsol": 5.58, "RPBE": 5.22}], "agreement": {"margin": 0.03, "all methods": {"on_each_member's_sign": {"agree": 12, "disagree": 0}, "on_each_pair's_order": {"agree": 57, "disagree": 3, "too_close_to_tell": 6}}, "r²SCAN+rVV10 against r²SCAN": {"on_each_member's_sign": {"agree": 12, "disagree": 0}, "on_each_pair's_order": {"agree": 62, "disagree": 0, "too_close_to_tell": 4}, "mean_difference": 0.0658, "mean_absolute_difference_as_percent_of_the_mean_size": 1.2, "mean_absolute_difference_in_changes_between_members_as_percent_of_their_mean_size": 1.7}, "PBEsol against r²SCAN": {"on_each_member's_sign": {"agree": 12, "disagree": 0}, "on_each_pair's_order": {"agree": 58, "disagree": 3, "too_close_to_tell": 5}, "mean_difference": -0.371, "mean_absolute_difference_as_percent_of_the_mean_size": 6.9, "mean_absolute_difference_in_changes_between_members_as_percent_of_their_mean_size": 17.3}, "RPBE against r²SCAN": {"on_each_member's_sign": {"agree": 12, "disagree": 0}, "on_each_pair's_order": {"agree": 58, "disagree": 2, "too_close_to_tell": 6}, "mean_difference": -0.649, "mean_absolute_difference_as_percent_of_the_mean_size": 11.7, "mean_absolute_difference_in_changes_between_members_as_percent_of_their_mean_size": 17.7}}}]}